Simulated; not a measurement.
{"formula": "MnAs2Te4", "space_group": "C2/m", "property": "magnetic ground state among collinear orders", "method": {"name": "r²SCAN+rVV10", "program": "dft", "known_error": "On insulators without a U in our tests, it told rightly whether a magnet has a net moment or is an antiferromagnet in 124 of 135, missed measured ordered moments by 0.4 μB on average, and gave an order to 9 of 22 that really have none. Its competing phases and elements may have used one too. Put on one zero, their energies agreed within 0.13 meV per atom in nine of ten, but about one magnetic run in fifty ended in another state."}, "notes": ["The moments are spins alone, and a site's is that within a sphere whose radius is about 0.4 of its atom's shortest bond.", "A label such as Mn1 counts that element's sites, in the structure's order.", "The values with spin–orbit coupling rest on a further run, with no atom moved and the spins started along c. All the others leave it out.", "Without a U, the gap in r²SCAN+rVV10 of a compound with moments on an open d shell can be several times too narrow."], "caution": "Some of these results are doubtful; see the notes after them.", "values": {"magnetic_order": "antiferromagnetic", "kind_of_order_is_decided_in_this_method": true, "net_moment_μB_per_formula_unit": 0.0, "site_moments_μB": {"Mn1": [4.32, -4.32], "Mn2": [4.34, -4.34], "Te1": [0.05, -0.05], "Te2": [0.04, -0.04]}, "with_spin_orbit": {"sizes_of_spin_moments_μB": {"Mn": 4.33}}, "without_it_on_the_same_k_points": {"sizes_of_spin_moments_μB": {"Mn": 4.33}}, "list_of_orders": [{"order": "the ground state's order (spins opposed in none of the Mn1–Mn1 pairs at 4.06 Å, none of the Mn2–Mn2 pairs at 4.06 Å, all of the Mn1–Mn1 pairs at 7.21 Å and all of the Mn1–Mn2 pairs at 7.94 Å)", "energy_meV_per_magnetic_atom": -23}, {"order": "spins opposed in none of the Mn1–Mn1 pairs at 4.06 Å, none of the Mn2–Mn2 pairs at 4.06 Å, all of the Mn1–Mn1 pairs at 7.21 Å and half of the Mn1–Mn2 pairs at 7.94 Å", "energy_meV_per_magnetic_atom": -23}, {"order": "spins opposed in none of the Mn1–Mn1 pairs at 4.06 Å, none of the Mn2–Mn2 pairs at 4.06 Å, all of the Mn1–Mn1 pairs at 7.21 Å and none of the Mn1–Mn2 pairs at 7.94 Å", "energy_meV_per_magnetic_atom": -21}, {"order": "spins opposed in all of the Mn1–Mn1 pairs at 4.06 Å, none of the Mn2–Mn2 pairs at 4.06 Å, half of the Mn1–Mn1 pairs at 7.21 Å and half of the Mn1–Mn2 pairs at 7.94 Å", "energy_meV_per_magnetic_atom": -15.4}, {"order": "parallel spins", "energy_meV_per_magnetic_atom": 0}]}, "structure": {"cell": {"a": 13.848, "b": 4.061, "c": 15.848, "beta": 116.99}, "sites": [["Mn", "2a", 0, 0, 0], ["Mn", "2c", 0, 0, 0.5], ["As", "4i", 0.2332, 0, 0.3823], ["As", "4i", 0.3601, 0, 0.126], ["Te", "4i", 0.0134, 0, 0.1818], ["Te", "4i", 0.1832, 0, 0.6839], ["Te", "4i", 0.3333, 0, 0.9499], ["Te", "4i", 0.3962, 0, 0.5582]], "relaxed_in": "r²SCAN+rVV10", "starting_structure": "a guess, made by putting other elements into a known structure and scaling its cell"}, "ground_state": {"method": "r²SCAN+rVV10", "program": "dft", "energy_above_hull_meV_per_atom": 41}, "notes_on_the_results": {"notes": ["By their coarse meshes of k-points, the list's energies can be several meV off.", "Another structure of this formula, one built by analogy in space group R-3m, lies 8 meV per atom below the crystal.", "Spins are parallel out to 4.06 Å, and opposed in all of the Mn1–Mn1 pairs at 7.22 Å and in all of the Mn2–Mn2 pairs at 7.22 Å. The spins form alternating (1 0 −1) layers, 6.3 Å apart.", "This is the lowest state found from 12 collinear starts. The list's distances and energies, per Mn, are from rougher runs with fewer k-points, on the structure relaxed from parallel spins. With the two compared states relaxed and with the full k-points, this state lies 24 meV per Mn below parallel spins. The list leaves out further states, from −17.2 up. In the list, the state at 0 is a metal."]}}